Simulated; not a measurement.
{"formula": "RbNbS6", "space_group": "Cc", "property": "Bader charges", "method": {"name": "r²SCAN+rVV10, with Bader's analysis of the density", "program": "our DFT code", "known_error": "In our tests on over 100 crystals, our DFT code's and VASP's mean charges of an element differed by 0.01 e in the median, and by about 0.3 e at most, in perchlorates, where our DFT code's match a calculation with all the electrons."}, "notes": ["Sites are numbered by element in the order of the structure's list, and are given only where an element's atoms differ by 0.05 e or more.", "A Bader charge is not an oxidation state: in a salt it's usually smaller, and in an alloy it also counts how the atoms share the space.", "Our own script averages the atoms' charges, and gives any maximum of the density on a bond between two like atoms of a non-metal or metalloid to those atoms.", "The remaining notes are on the crystal's structure and ground state.", "The gap in r²SCAN+rVV10 is typically 20 to 30% too narrow, by our tests."], "values": {"mean_charges_e": {"Rb": 0.84, "Nb": 1.9, "S": -0.46}, "charges_of_unlike_sites_e": {"S1": -0.5, "S2": -0.43, "S3": -0.45, "S4": -0.47, "S5": -0.44, "S6": -0.44}, "mean_basin_volumes_Å3": {"Rb": 27.5, "Nb": 11.5, "S": 26.3}}, "structure": {"cell": {"a": 8.081, "b": 13.793, "c": 7.207, "beta": 90.47}, "sites": [["Rb", "4a", 0, 0.1675, 0], ["Nb", "4a", 0.0082, 0.4847, 0.7182], ["S", "4a", 0.0947, 0.3149, 0.6257], ["S", "4a", 0.1942, 0.3731, 0.1703], ["S", "4a", 0.2086, 0.0309, 0.3122], ["S", "4a", 0.2426, 0.4754, 0.9698], ["S", "4a", 0.3694, 0.1021, 0.4864], ["S", "4a", 0.4143, 0.1252, 0.9582]], "relaxed_in": "r²SCAN+rVV10", "starting_structure": "a guess, made by putting other elements into another crystal's structure, and relaxing or resizing it with learned potentials"}, "ground_state": {"method": "r²SCAN+rVV10", "program": "our DFT code", "energy_above_hull_meV_per_atom": 0, "magnetic_order": "none"}, "notes_on_the_results": {"notes": ["The basins leave out 2% of the cell, where the density is under 0.001 electrons per bohr³."]}, "run_times": {"this_property": ["Our DFT code, r²SCAN+rVV10 single point with Bader charges (16 atoms, 90 k-points): 17 s on 16 vCPUs (AMD EPYC)."]}}